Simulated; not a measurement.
{"formula": "Ca2Ni3Ge5", "space_group": "Ibam", "property": "Bader charges", "method": {"name": "r²SCAN, with Bader's analysis of the density", "program": "our DFT code", "known_error": "In our tests on over 100 crystals, our DFT code's and VASP's mean charges of an element differed by 0.01 e in the median, and by about 0.3 e at most, in perchlorates, where our DFT code's match a calculation with all the electrons."}, "notes": ["Sites are numbered by element in the order of the structure's list, and are given only where an element's atoms differ by 0.05 e or more.", "A Bader charge is not an oxidation state: in a salt it's usually smaller, and in an alloy it also counts how the atoms share the space.", "Our own script averages the atoms' charges, and gives any maximum of the density on a bond between two like atoms of a non-metal or metalloid to those atoms.", "Electrons between the atoms, as in an electride, count as an atom's unless the density has a maximum there."], "structure": {"cell": {"a": 9.87, "b": 11.619, "c": 5.811}, "sites": [["Ca", "8j", 0.2356, 0.3646, 0], ["Ni", "4a", 0, 0, 0.25], ["Ni", "8j", 0.1095, 0.635, 0], ["Ge", "4b", 0.5, 0, 0.25], ["Ge", "8g", 0, 0.2317, 0.25], ["Ge", "8j", 0.1574, 0.0989, 0]], "relaxed_in": "r²SCAN", "starting_structure": "a guess, made by putting other elements into another crystal's structure, and relaxing or resizing it with learned potentials"}, "values": {"mean_charges_e": {"Ca": 1.38, "Ni": -0.4, "Ge": -0.31}, "charges_of_unlike_sites_e": {"Ni1": -0.22, "Ni2": -0.49, "Ge1": -0.2, "Ge2": -0.27, "Ge3": -0.41}, "mean_basin_volumes_Å3": {"Ca": 13.0, "Ni": 14.9, "Ge": 19.2}}, "ground_state": {"method": "r²SCAN", "program": "our DFT code", "energy_above_hull_meV_per_atom": 0, "magnetic_order": "none"}, "run_times": {"this_property": ["Our DFT code, r²SCAN single point with Bader charges (20 atoms, 288 k-points): 27 s on 16 vCPUs (AMD EPYC)."]}}